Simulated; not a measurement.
{"formula": "Ba3Sc2TeO9", "space_group": "P6_3mc", "property": "infrared spectrum", "method": {"name": "r²SCAN, from the harmonic vibrations at Γ and the Born charges", "program": "dft", "known_error": "In our tests of r²SCAN on 200 measured infrared and Raman lines of 41 crystals, half of the frequencies were within 1.6% and nine in ten within 7%, soft ones worst, but no intensity was compared with a measurement."}, "notes": ["By symmetry, the optical modes are 15E2, seen in Raman spectra alone; 11A1 + 14E1, seen in both Raman and infrared spectra; and 3A2 + 12B1 + 3B2, seen in neither.", "Only a few kinds of bond are examined in naming a mode's motion, so it may also stretch others.", "The lines are at their harmonic, transverse frequencies. Stability away from Γ wasn't calculated. Intensities are areas, averaged over directions and for a mole of the formula as it's written. A relative one has the largest as 100, and is null where symmetry forbids the line. Brackets give the direction of the field that is absorbed. Only the main shares of the kinetic energy are given.", "The values leave out spin–orbit coupling.", "The remaining notes are on the crystal's structure and ground state.", "The gap in r²SCAN is typically 20 to 30% too narrow, by our tests."], "structure": {"cell": {"a": 5.89, "c": 14.598}, "sites": [["Ba", "2a", 0, 0, 0], ["Ba", "2b", "1/3", "2/3", 0.1515], ["Ba", "2b", "1/3", "2/3", 0.836], ["Sc", "2a", 0, 0, 0.2405], ["Sc", "2b", "1/3", "2/3", 0.5986], ["Te", "2b", "1/3", "2/3", 0.4018], ["O", "6c", 0.1631, 0.8369, 0.6629], ["O", "6c", 0.1765, 0.8235, 0.3286], ["O", "6c", 0.4838, 0.5162, 0.4839]], "relaxed_in": "r²SCAN", "starting_structure": "a guess, made by putting other elements into another crystal's structure, and relaxing or resizing it with learned potentials"}, "values": {"infrared_active_lines": 25, "strongest_line_cm-1": 578, "its_intensity_km_per_mol": 2700, "total_intensity_km_per_mol": 13153, "highest_polar_longitudinal_frequency_cm-1": 804, "lines": [{"frequency_cm-1": 39, "symmetry": "A2", "relative_intensity": null, "raman_active": false, "kinetic_energy": "O 100%"}, {"frequency_cm-1": 49, "symmetry": "E1 (⊥ c)", "relative_intensity": 0, "raman_active": true, "kinetic_energy": "O 73%"}, {"frequency_cm-1": 51, "symmetry": "E2", "relative_intensity": null, "raman_active": true, "kinetic_energy": "Ba 55%, O 19%"}, {"frequency_cm-1": 61, "symmetry": "E2", "relative_intensity": null, "raman_active": true, "kinetic_energy": "Ba 70%, O 15%"}, {"frequency_cm-1": 72, "symmetry": "B1", "relative_intensity": null, "raman_active": false, "kinetic_energy": "Ba 97%"}, {"frequency_cm-1": 76, "symmetry": "A1 (∥ c)", "relative_intensity": 4, "raman_active": true, "kinetic_energy": "Ba 87%"}, {"frequency_cm-1": 87, "symmetry": "B2", "relative_intensity": null, "raman_active": false, "kinetic_energy": "O 100%"}, {"frequency_cm-1": 89, "symmetry": "E1 (⊥ c)", "relative_intensity": 15, "raman_active": true, "kinetic_energy": "Ba 76%, O 21%"}, {"frequency_cm-1": 90, "symmetry": "B1", "relative_intensity": null, "raman_active": false, "kinetic_energy": "Ba 96%"}, {"frequency_cm-1": 96, "symmetry": "A1 (∥ c)", "relative_intensity": 0, "raman_active": true, "kinetic_energy": "Ba 97%"}, {"frequency_cm-1": 101, "symmetry": "E2", "relative_intensity": null, "raman_active": true, "kinetic_energy": "Ba 89%"}, {"frequency_cm-1": 101, "symmetry": "A1 (∥ c)", "relative_intensity": 14, "raman_active": true, "kinetic_energy": "Ba 58%, O 20%, Te 18%"}, {"frequency_cm-1": 102, "symmetry": "E1 (⊥ c)", "relative_intensity": 3, "raman_active": true, "kinetic_energy": "Ba 92%"}, {"frequency_cm-1": 106, "symmetry": "E2", "relative_intensity": null, "raman_active": true, "kinetic_energy": "O 73%, Ba 16%"}, {"frequency_cm-1": 108, "symmetry": "B1", "relative_intensity": null, "raman_active": false, "kinetic_energy": "Ba 99%"}, {"frequency_cm-1": 120, "symmetry": "E2", "relative_intensity": null, "raman_active": true, "kinetic_energy": "Ba 59%, O 30%"}, {"frequency_cm-1": 122, "symmetry": "E1 (⊥ c)", "relative_intensity": 34, "raman_active": true, "kinetic_energy": "Ba 57%, O 25%"}, {"frequency_cm-1": 133, "symmetry": "B2", "relative_intensity": null, "raman_active": false, "kinetic_energy": "O 100%"}, {"frequency_cm-1": 157, "symmetry": "A2", "relative_intensity": null, "raman_active": false, "kinetic_energy": "O 100%"}, {"frequency_cm-1": 161, "symmetry": "E2", "relative_intensity": null, "raman_active": true, "kinetic_energy": "O 71%, Te 19%"}, {"frequency_cm-1": 164, "symmetry": "B1", "relative_intensity": null, "raman_active": false, "kinetic_energy": "Te 62%, O 23%"}, {"frequency_cm-1": 180, "symmetry": "E1 (⊥ c)", "relative_intensity": 0, "raman_active": true, "kinetic_energy": "O 80%"}, {"frequency_cm-1": 213, "symmetry": "B1", "relative_intensity": null, "raman_active": false, "kinetic_energy": "Sc 63%, O 35%"}, {"frequency_cm-1": 222, "symmetry": "E1 (⊥ c)", "relative_intensity": 15, "raman_active": true, "kinetic_energy": "O 50%, Sc 43%"}, {"frequency_cm-1": 229, "symmetry": "E2", "relative_intensity": null, "raman_active": true, "kinetic_energy": "O 54%, Sc 42%"}, {"frequency_cm-1": 254, "symmetry": "A2", "relative_intensity": null, "raman_active": false, "kinetic_energy": "O 100%"}, {"frequency_cm-1": 256, "symmetry": "B2", "relative_intensity": null, "raman_active": false, "kinetic_energy": "O 100%"}, {"frequency_cm-1": 267, "symmetry": "A1 (∥ c)", "relative_intensity": 4, "raman_active": true, "kinetic_energy": "Sc 49%, O 30%, Te 20%"}, {"frequency_cm-1": 283, "symmetry": "E2", "relative_intensity": null, "raman_active": true, "kinetic_energy": "O 87%"}, {"frequency_cm-1": 293, "symmetry": "E1 (⊥ c)", "relative_intensity": 45, "raman_active": true, "kinetic_energy": "O 78%, Sc 19%"}, {"frequency_cm-1": 314, "symmetry": "A1 (∥ c)", "relative_intensity": 73, "raman_active": true, "kinetic_energy": "O 62%, Sc 24%"}, {"frequency_cm-1": 324, "symmetry": "E1 (⊥ c)", "relative_intensity": 27, "raman_active": true, "kinetic_energy": "O 73%, Sc 23%"}, {"frequency_cm-1": 324, "symmetry": "E2", "relative_intensity": null, "raman_active": true, "kinetic_energy": "O 82%, Sc 17%"}, {"frequency_cm-1": 327, "symmetry": "E1 (⊥ c)", "relative_intensity": 11, "raman_active": true, "kinetic_energy": "O 50%, Sc 45%"}, {"frequency_cm-1": 347, "symmetry": "E2", "relative_intensity": null, "raman_active": true, "kinetic_energy": "Sc 77%, O 20%"}, {"frequency_cm-1": 361, "symmetry": "A1 (∥ c)", "relative_intensity": 3, "raman_active": true, "kinetic_energy": "Sc 67%, O 32%"}, {"frequency_cm-1": 385, "symmetry": "B1", "relative_intensity": null, "raman_active": false, "kinetic_energy": "O 90%"}, {"frequency_cm-1": 385, "symmetry": "E2", "relative_intensity": null, "raman_active": true, "kinetic_energy": "O 67%, Te 27%"}, {"frequency_cm-1": 390, "symmetry": "B1", "relative_intensity": null, "raman_active": false, "kinetic_energy": "Sc 79%"}, {"frequency_cm-1": 396, "symmetry": "E1 (⊥ c)", "relative_intensity": 23, "raman_active": true, "kinetic_energy": "O 62%, Sc 20%, Te 18%"}, {"frequency_cm-1": 411, "symmetry": "E2", "relative_intensity": null, "raman_active": true, "kinetic_energy": "O 97%"}, {"frequency_cm-1": 412, "symmetry": "E1 (⊥ c)", "relative_intensity": 2, "raman_active": true, "kinetic_energy": "O 88%"}, {"frequency_cm-1": 416, "symmetry": "A1 (∥ c)", "relative_intensity": 0, "raman_active": true, "kinetic_energy": "O 61%, Sc 26%"}, {"frequency_cm-1": 429, "symmetry": "B1", "relative_intensity": null, "raman_active": false, "kinetic_energy": "O 78%, Sc 18%"}, {"frequency_cm-1": 471, "symmetry": "A1 (∥ c)", "relative_intensity": 18, "raman_active": true, "kinetic_energy": "O 86%", "motion": "stretches Sc–O"}, {"frequency_cm-1": 521, "symmetry": "B1", "relative_intensity": null, "raman_active": false, "kinetic_energy": "O 88%", "motion": "stretches Sc–O"}, {"frequency_cm-1": 551, "symmetry": "E1 (⊥ c)", "relative_intensity": 4, "raman_active": true, "kinetic_energy": "O 96%", "motion": "stretches Te–O"}, {"frequency_cm-1": 552, "symmetry": "E2", "relative_intensity": null, "raman_active": true, "kinetic_energy": "O 96%", "motion": "stretches Te–O"}, {"frequency_cm-1": 578, "symmetry": "E1 (⊥ c)", "relative_intensity": 100, "raman_active": true, "kinetic_energy": "O 89%", "motion": "stretches Sc–O"}, {"frequency_cm-1": 578, "symmetry": "E2", "relative_intensity": null, "raman_active": true, "kinetic_energy": "O 88%", "motion": "stretches Sc–O"}, {"frequency_cm-1": 620, "symmetry": "E2", "relative_intensity": null, "raman_active": true, "kinetic_energy": "O 92%", "motion": "stretches Te–O"}, {"frequency_cm-1": 621, "symmetry": "E1 (⊥ c)", "relative_intensity": 50, "raman_active": true, "kinetic_energy": "O 92%", "motion": "stretches Te–O"}, {"frequency_cm-1": 628, "symmetry": "A1 (∥ c)", "relative_intensity": 24, "raman_active": true, "kinetic_energy": "O 92%", "motion": "stretches Te–O"}, {"frequency_cm-1": 662, "symmetry": "B1", "relative_intensity": null, "raman_active": false, "kinetic_energy": "O 91%", "motion": "stretches Te–O"}, {"frequency_cm-1": 698, "symmetry": "A1 (∥ c)", "relative_intensity": 13, "raman_active": true, "kinetic_energy": "O 98%", "motion": "stretches Sc–O and Te–O"}, {"frequency_cm-1": 740, "symmetry": "B1", "relative_intensity": null, "raman_active": false, "kinetic_energy": "O 92%", "motion": "stretches Te–O and Sc–O"}, {"frequency_cm-1": 796, "symmetry": "A1 (∥ c)", "relative_intensity": 3, "raman_active": true, "kinetic_energy": "O 93%", "motion": "stretches Sc–O"}, {"frequency_cm-1": 801, "symmetry": "B1", "relative_intensity": null, "raman_active": false, "kinetic_energy": "O 92%", "motion": "stretches Sc–O"}]}, "ground_state": {"method": "r²SCAN", "program": "dft", "energy_above_hull_meV_per_atom": 0, "magnetic_order": "none"}, "notes_on_the_results": {"notes": ["The Born charges, as means over directions and each element's atoms, are 2.76 for Ba, 4.01 for Sc, 4.82 for Te and −2.35 for O. A line's dipole needn't follow from the mean Born charges, since their principal values run from −4.05 to −1.73 for O."]}, "run_times": {"this_property": ["r²SCAN DFPT Γ-point phonons, permittivity and Born charges with their ground state (30 atoms, 32 k-points, further k-points of its own for the field's response): 1.8 min on 16 vCPUs (AMD EPYC)."]}}